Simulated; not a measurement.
{"formula": "Y4PtAg3", "space_group": "Pmm2", "property": "electric field gradients and quadrupole couplings", "method": {"name": "r²SCAN", "program": "dft", "known_error": "These runs use's own PAW data, which differ from the ground state's."}, "notes": ["The gradients are for atoms at rest. Vzz is the tensor's principal value of largest size. A site's number counts its element's sites in the structure's order.", "Spin–orbit coupling is left out, which can move the gradients at and beside Pt. In our tests it moved some heavy elements' by next to nothing, and Bi's in Bi₂Se₃ by over half.", "We haven't compared a gradient at Pt with measurement, so the known error doesn't cover it."], "caution": "Some of these results are doubtful; see the notes after them.", "values": {"sites": {"Y1": {"Vzz_1e21_V_per_m2": 2.33, "asymmetry": 0.3}, "Y2": {"Vzz_1e21_V_per_m2": -1.14, "asymmetry": 0.33}, "Y3": {"Vzz_1e21_V_per_m2": -0.33, "asymmetry": 0.55}, "Y4": {"Vzz_1e21_V_per_m2": 3.79, "asymmetry": 0.65}, "Pt": {"Vzz_1e21_V_per_m2": -20.3, "asymmetry": 0.07, "Vzz_axis": "along b"}, "Ag1": {"Vzz_1e21_V_per_m2": -7.36, "asymmetry": 0.36}, "Ag2": {"Vzz_1e21_V_per_m2": 7.46, "asymmetry": 0.69}, "Ag3": {"Vzz_1e21_V_per_m2": 7.25, "asymmetry": 0.87}}}, "structure": {"cell": {"a": 3.757, "b": 4.72, "c": 10.81}, "sites": [["Y", "1a", 0, 0, 0], ["Y", "1b", 0, 0.5, 0.2938], ["Y", "1c", 0.5, 0, 0.5256], ["Y", "1d", 0.5, 0.5, 0.7882], ["Pt", "1a", 0, 0, 0.7352], ["Ag", "1b", 0, 0.5, 0.5692], ["Ag", "1c", 0.5, 0, 0.2317], ["Ag", "1d", 0.5, 0.5, 0.0703]], "relaxed_in": "r²SCAN", "starting_structure": "a guess, made by putting other elements into a known structure and scaling its cell"}, "ground_state": {"method": "r²SCAN", "program": "dft", "energy_above_hull_meV_per_atom": 15, "magnetic_order": "none"}, "notes_on_the_results": {"notes": ["By Löwdin's projections in the DFT code, Pt's d orbitals hold 9.05 electrons, and dxy + dx²−y² − (dxz + dyz)/2 − dz² is +0.01, with z along the axis of Vzz. These counts move charge from anions to cations, so they compare only between sites with like neighbours, and to about 0.03 electron. A positive imbalance makes Vzz more positive, but uneven p orbitals, which aren't counted, often outweigh it.", "The gradient at Pt is what is left of large parts that cancel.", "At Y1, Y2, Y3, Y4, Ag1, Ag2 and Ag3, a coarser mesh of k-points may change the gradient by up to a quarter, or by 0.04 × 10²¹ V/m² where it is small.", "Where the asymmetry is near 1, Vzz's sign and axis say little."]}, "run_times": {"this_property": ["r²SCAN single point with electric field gradients (8 atoms, 2,080 k-points): 4.2 min on 4 vCPUs (Intel Xeon).", "r²SCAN single point with electric field gradients on a coarser k-mesh as a check (8 atoms, 980 k-points): 2.9 min on 4 vCPUs (Intel Xeon).", "r²SCAN single point (8 atoms, 480 k-points): 59 s on 4 vCPUs (Intel Xeon).", "Together these used 32 vCPU-minutes."]}}